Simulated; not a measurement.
{"series": "Adsorption of iPrOH on bixbyite In₂O₃(111)", "what_changes": "how the surface is ended", "about": "These values are gathered from the members' own records, and the series may have further members that aren't given here. A pair of members is compared in the methods that have both. The methods disagree on it if two put it in opposite orders, each by more than any stated margin, and it's otherwise too close to tell if one is within that margin. Signs are counted likewise. A percentage is null where the mean size is within the margin. Agreement between methods doesn't show that they're right.", "quantities": [{"quantity": "adsorption energy, in eV", "methods_and_checks": ["Plane-wave PAW DFT, with one adsorbate in a periodic slab's cell. A learned potential proposed the poses, r²SCAN+rVV10 relaxed the best, and the other functionals took its lowest structure, which they relaxed again on metals and left as it was elsewhere, so another form may be lower in them. Each value is for the lowest structure found in which the adsorbate stays whole, counted from the clean slab and the free adsorbate, and is negative for binding. A member that reacted in every start, or in effect in its lowest structure, is missing. Reactions weren't searched for and no barrier was calculated, so a member with no remark on a lower product may be only metastable too. Members can also differ in their cell, as each one's coverage shows, and unlike surfaces in their slab's thickness and in how fully they're ended."], "members": [{"member": "bare bixbyite In₂O₃(111)", "note": "0.6 per nm²; O bonded to the surface's In at 2.39 Å, hydrogen-bonded", "r²SCAN+rVV10": -1.33, "rev-vdW-DF2": -1.11, "RPBE-D3": -1.0, "HSE06-D3": -1.27, "ωB97M-V": -1.33}, {"member": "fluorinated bixbyite In₂O₃(111), with 3.4 bridging F per nm²", "note": "0.6 per nm²; O bonded to the surface's In at 2.24 Å, hydrogen-bonded; its class is unchecked against measurements", "r²SCAN+rVV10": -1.48, "rev-vdW-DF2": -1.27, "RPBE-D3": -1.13, "HSE06-D3": -1.45, "ωB97M-V": -1.46}, {"member": "hydroxylated bixbyite In₂O₃(111), with 3.4 bridging OH per nm²", "note": "0.6 per nm²; O bonded to the surface's In at 2.28 Å, hydrogen-bonded; its class is unchecked against measurements", "r²SCAN+rVV10": -1.32, "rev-vdW-DF2": -1.1, "RPBE-D3": -1.0, "HSE06-D3": -1.28, "ωB97M-V": -1.28}], "agreement": {"margin": 0.05, "all methods": {"on_each_member's_sign": {"agree": 3, "disagree": 0}, "on_each_pair's_order": {"agree": 2, "disagree": 0, "too_close_to_tell": 1}}, "rev-vdW-DF2 against r²SCAN+rVV10": {"on_each_member's_sign": {"agree": 3, "disagree": 0}, "on_each_pair's_order": {"agree": 2, "disagree": 0, "too_close_to_tell": 1}, "mean_difference": 0.217, "mean_absolute_difference_as_percent_of_the_mean_size": 15.7, "mean_absolute_difference_in_changes_between_members_as_percent_of_their_mean_size": 6.3}, "RPBE-D3 against r²SCAN+rVV10": {"on_each_member's_sign": {"agree": 3, "disagree": 0}, "on_each_pair's_order": {"agree": 2, "disagree": 0, "too_close_to_tell": 1}, "mean_difference": 0.333, "mean_absolute_difference_as_percent_of_the_mean_size": 24.2, "mean_absolute_difference_in_changes_between_members_as_percent_of_their_mean_size": 18.8}, "HSE06-D3 against r²SCAN+rVV10": {"on_each_member's_sign": {"agree": 3, "disagree": 0}, "on_each_pair's_order": {"agree": 2, "disagree": 0, "too_close_to_tell": 1}, "mean_difference": 0.0433, "mean_absolute_difference_as_percent_of_the_mean_size": 3.1, "mean_absolute_difference_in_changes_between_members_as_percent_of_their_mean_size": 18.8}, "ωB97M-V against r²SCAN+rVV10": {"on_each_member's_sign": {"agree": 3, "disagree": 0}, "on_each_pair's_order": {"agree": 2, "disagree": 0, "too_close_to_tell": 1}, "mean_difference": 0.02, "mean_absolute_difference_as_percent_of_the_mean_size": 1.5, "mean_absolute_difference_in_changes_between_members_as_percent_of_their_mean_size": 25.0}}}]}